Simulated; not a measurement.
{"property": "migration barrier, by several methods", "host": "Ga2O3", "host_structure": "β-phase", "defect": "vacancy of O", "charge": 2, "unpaired_electrons": 0, "definition": "One hop of an atom of O into the fully charged vacancy, over the third shortest distance between two sites of that element (in r²SCAN's perfect crystal, 2.81 Å), counted from the lower of its two ends. It had one elastic band, and no other path or form was sought, so it needn't be the barrier to long-range diffusion. That charge needn't be the stable one. This hop joins two 3-fold coordinated sites. That element also has another sort of site, where the vacancy's energy isn't compared here.", "in_every_method": "The structures are r²SCAN's, in fixed supercells on the host's r²SCAN lattice, and the other methods' values are at those. A method shares the doubts of those that it builds on. There is no zero-point, thermal or spin–orbit term, and the two functionals have no added dispersion term. The supercells have no spin polarisation. A charged cell has a uniform background, and no correction, which would nearly cancel in a barrier.", "check_against_measurements": "The measured barriers were in cubic halides, LiH, MgO and SrTiO₃, and all but one were under 1 eV, so they say little of other oxides, nitrides or higher charges, whose errors may be several times as large.", "methods": [{"method": "r²SCAN", "program": "dft", "how": "Plane-wave PAW DFT at 520 eV, in 240 sites. The structures were relaxed with one mean-value k-point, and the value is from single points with 2×2×2 k-points.", "known_error": "It missed 18 measured barriers of vacancies in simple salts and oxides by 0.10 eV on average (at worst 0.34 too low).", "barrier_eV": 2.0, "energies_of_the_band's_images_as_relaxed_eV": [0.0, 0.14, 1.1, 1.99, 1.11, 0.14, 0.0]}, {"method": "HSE06", "program": "dft", "how": "r²SCAN's value, plus the change from r²SCAN to HSE06 in self-consistent single points, in 90 sites at 520 eV with 2×2×2 k-points.", "known_error": "It missed 18 measured barriers of vacancies in simple salts and oxides by 0.12 eV on average (at worst 0.38 too low).", "barrier_eV": 2.05}, {"method": "RPA+ on r²SCAN's orbitals", "program": "dft", "how": "r²SCAN's value, plus the change from r²SCAN to exact exchange with random-phase correlation and a local short-range correction, evaluated once on r²SCAN's orbitals. That is for the whole cell of 90 sites at 500 eV, without the cores' correlation, at the one k-point (½, ½, 0).", "known_error": "It missed 18 measured barriers of vacancies in simple salts and oxides by 0.09 eV on average (at worst 0.33 too low). Another k-point moved its change by up to 0.24 eV in a test with a small gap, and by 0.03 or less in four others.", "barrier_eV": 2.02, "each_run_with_its_scf": ["22.2 minutes on 32 vCPUs, with 24 GiB", "21.5 minutes on 32 vCPUs, with 23 GiB"]}, {"method": "RPA+ on HSE06's orbitals", "program": "dft", "how": "HSE06's value, plus the change from HSE06 to exact exchange with random-phase correlation and a local short-range correction, evaluated once on HSE06's orbitals. That is for the whole cell of 90 sites at 500 eV, without the cores' correlation, at the one k-point (½, ½, 0).", "known_error": "It missed 18 measured barriers of vacancies in simple salts and oxides by 0.09 eV on average (at worst 0.34 too low). Other k-points moved its change by up to 0.05 eV in five hops in Si and Ge.", "barrier_eV": 2.03, "each_run_with_its_scf": ["26.1 minutes on 32 vCPUs, with 33 GiB", "27.2 minutes on 32 vCPUs, with 33 GiB"]}, {"method": "CCSD(T) embedded in RPA+", "program": "dft", "how": "The value in RPA+ on HSE06's orbitals, plus the change when coupled cluster with singles, doubles and perturbative triples replaces it for 72 electrons on and around 4 O and 4 Ga, in the same cell and at the same k-point. It keeps about 8 to 11 virtual natural orbitals for each occupied one, with an MP2 correction for more. The rest of the crystal stays in RPA+.", "known_error": "It missed 18 measured barriers of vacancies in simple salts and oxides by 0.09 eV on average (at worst 0.34 too low). A larger region or more virtual orbitals moved it by up to 0.03 eV in five simple closed-shell hops.", "barrier_eV": 2.09, "each_run_with_its_scf_and_rpa": ["72.5 minutes on 32 vCPUs, with 42 GiB", "77.2 minutes on 32 vCPUs, with 42 GiB"]}], "warnings_in_those_runs": {"correlation_precision": "With these settings, the correlated method runs partly below double precision."}, "structures": {"about": "r²SCAN's places in the smaller cell, in Å, of the atoms near the change, at the minimum and then at the saddle, where like atoms are paired by nearness. A star marks CCSD(T)'s region.", "unit_cell_ang": [[0.0, 3.039, 0.0], [-1.386, 0.0, 5.64], [6.127, -1.519, 0.0]], "supercell_ang": [[0.0, -9.117, 0.0], [7.513, -4.558, -5.64], [10.869, 0.0, 5.64]], "atoms": ["O* 0.00 0.00 0.00 → -0.28 0.26 1.24", "Ga* 1.08 1.96 3.09 → 0.41 1.47 2.66", "O* 0.89 1.51 4.78 → 0.79 1.42 4.49", "O* 1.82 1.49 1.52 → 1.91 1.57 1.59", "O* -0.44 2.94 2.64 → -0.59 3.01 2.57", "Ga* -0.97 -1.51 -0.39 → -1.20 -1.74 -0.43", "Ga* -0.97 1.51 -0.39 → -0.97 1.48 -0.18", "Ga* 1.92 0.00 0.13 → 2.10 0.03 0.28", "O 3.01 2.95 3.43 → 3.32 3.09 3.45", "O -2.32 1.48 0.91 → -2.47 1.57 0.90", "Ga -2.72 0.00 2.24 → -2.66 0.03 2.21", "Ga 0.33 4.56 2.90 → 0.43 4.49 2.89", "O -2.32 -1.48 0.91 → -2.39 -1.50 0.90", "O 1.82 -1.49 1.52 → 1.83 -1.49 1.59", "Ga 1.08 -1.95 3.09 → 0.65 -1.75 2.92", "Ga 3.73 1.48 2.17 → 3.71 1.56 2.34", "O 2.31 -1.51 -1.00 → 2.11 -1.46 -0.92", "O 2.30 1.52 -1.00 → 2.18 1.48 -0.95", "O 3.25 0.00 3.40 → 3.33 0.01 3.43", "O -1.46 1.51 -2.16 → -1.36 1.43 -2.00", "O -1.46 -1.51 -2.16 → -1.44 -1.52 -2.18", "O 0.02 3.03 -0.14 → 0.04 3.01 -0.08", "O 0.02 -3.03 -0.14 → -0.01 -3.06 -0.10", "O 0.84 4.56 4.69 → 0.90 4.55 4.67", "O 1.72 4.56 1.58 → 1.77 4.58 1.59", "Ga 0.50 3.06 5.92 → 0.57 2.99 5.75", "O 0.81 0.00 -3.03 → 0.76 -0.01 -3.00", "O -2.73 1.48 3.42 → -2.73 1.48 3.44", "Ga 1.93 3.04 0.13 → 1.97 3.06 0.19"]}, "run_times": ["r²SCAN relaxation of the crystal, in the DFT code (10 atoms): 24 s on 16 vCPUs (AMD EPYC).", "r²SCAN relaxation, in the DFT code, 4 runs (89 to 239 atoms): 22 to 104 s each on 16 vCPUs (AMD EPYC).", "r²SCAN elastic band, in the DFT code, 2 runs (89 to 239 atoms): 48 to 256 s each on 32 vCPUs (AMD EPYC).", "r²SCAN single point, in the DFT code, 4 runs (89 to 239 atoms): 22 to 135 s each on 16 vCPUs (AMD EPYC).", "HSE06 single point, in the DFT code, 2 runs (89 atoms): 128 to 193 s each on 16 vCPUs (AMD EPYC).", "RPA+ single point on r²SCAN's orbitals, in the DFT code, 2 runs (89 atoms): 1,289 to 1,335 s each on 32 vCPUs (AMD EPYC).", "RPA+ single point on HSE06's orbitals, in the DFT code, 2 runs (89 atoms): 1,569 to 1,632 s each on 32 vCPUs (AMD EPYC).", "CCSD(T) within RPA+ single point on HSE06's orbitals, in the DFT code, 2 runs (89 atoms): 4,351 to 4,636 s each on 32 vCPUs (AMD EPYC)."]}